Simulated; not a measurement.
{"formula": "FrHPo", "space_group": "Amm2", "property": "Bader charges", "method": {"name": "r²SCAN+rVV10, with Bader's analysis of the density", "program": "our DFT code", "known_error": "In our tests on over 100 crystals, our DFT code's and VASP's mean charges of an element differed by 0.01 e in the median, and by about 0.3 e at most, in perchlorates, where our DFT code's match a calculation with all the electrons."}, "notes": ["A Bader charge is not an oxidation state: in a salt it's usually smaller, and in an alloy it also counts how the atoms share the space.", "Our own script averages the atoms' charges, and gives any maximum of the density on a bond between two like atoms of a non-metal or metalloid to those atoms.", "Electrons between the atoms, as in an electride, count as an atom's unless the density has a maximum there.", "The values leave out spin–orbit coupling.", "The remaining notes are on the crystal's structure and ground state.", "Nearly all the compounds of Fr and Po from which the hull is built are copies of like elements' compounds, so a missing competing phase is likelier than usual."], "structure": {"cell": {"a": 6.466, "b": 6.318, "c": 11.07}, "sites": [["Fr", "2a", 0, 0, 0], ["Fr", "2b", 0.5, 0, 0.3362], ["H", "4d", 0, 0.0596, 0.3004], ["Po", "4c", 0.2503, 0, 0.6682]], "relaxed_in": "r²SCAN+rVV10", "starting_structure": "a guess, made by putting other elements into another crystal's structure, with its cell estimated from like compounds, by learned potentials and a fit to DFT's volumes"}, "values": {"mean_charges_e": {"Fr": 0.75, "H": -0.03, "Po": -0.72}, "mean_basin_volumes_Å3": {"Fr": 46.3, "H": 8.7, "Po": 54.2}}, "ground_state": {"method": "r²SCAN+rVV10", "program": "our DFT code", "energy_above_hull_meV_per_atom": 14, "magnetic_order": "none"}, "notes_on_the_results": {"notes": ["The basins leave out 3% of the cell, where the density is under 0.001 electrons per bohr³."]}, "run_times": {"this_property": ["Our DFT code, r²SCAN+rVV10 single point with Bader charges (6 atoms, 448 k-points): 64 s on 4 vCPUs (Intel Xeon)."]}}